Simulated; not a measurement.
{"property": "wetting of a surface by a metal: the energies of its first pseudomorphic layers", "metal": "Mg", "substrate": "TiN(111), with a full layer of O in the places of the next N", "series": ["Whole layers on TiN(111), with a full layer of O in the places of the next N, by the metal", "Whole layers of Mg, by the substrate"], "slab": "The slab was cut from the bulk crystal, with 7 atomic layers, of which 4 are Ti. The lowest 3 are held at the bulk's places. A held layer of O covers its back. Its cell has 9 atoms. The full, ordered layer is an idealised ending.", "method": "Plane-wave PAW DFT, with a dipole correction, a 16×16 k-mesh and 0.15 eV of Gaussian smearing, from which the energies are extrapolated to none. r²SCAN+rVV10 (cutoff 570 eV) chose the structures. PBEsol (510 eV), rev-vdW-DF2 (510 eV) and RPBE (510 eV) relaxed those again wherever they give a value, with no wider search. All are on r²SCAN+rVV10's lattice. In the DFT code each final energy had a search for lower electronic states with collinear spins, which doesn't try every magnetic order. There is no spin–orbit, zero-point or thermal term, and no vibrations were calculated. The free atom is in each method's lowest state, which needn't be the real atom's.", "search": "Each layer has one atom in the face's smallest cell. It was relaxed from several symmetric places on each of the lowest stacks so far. Each method then relaxed the best again from a shifted start with no symmetry, while the other places may be saddles. The face's smallest cell allows nothing with a longer period, such as a slightly denser or looser layer, a dislocation, a ripple, or an alloy or antiferromagnetic order within a layer, any of which could lie lower. The clean face is unreconstructed too, which favours wetting where the real one reconstructs.", "definitions": "A layer's energy is the best stack's with it less the best without it, for each atom, over the unstrained bulk metal. If the first is negative, a whole layer is lower than large islands on this bare surface, so the metal wets it in equilibrium. If it's positive, this pseudomorphic layer alone doesn't wet.", "known_errors": "This method missed our own mark against measurements. In r²SCAN+rVV10 the first layer's sign gave the observed growth in 29 of 35 pairs, and wrongly said 'wets' in 1 and 'does not wet' in 5, while guessing that metals alone are wetted gets 29. Most of the latter misses are cobalt's. Real growth needn't be in equilibrium, and no nitride or carbide was among those pairs. On twelve of their own faces, metals' layers, which should be zero, were within 0.04 eV of it (about 1% of their cohesive energies). The smallest cell can hold a layer that isn't stable. ", "layers'_energies_over_the_bulk_metal_eV": {"layer 1": {"r²SCAN+rVV10": -0.22, "PBEsol": -0.19, "rev-vdW-DF2": -0.31, "RPBE": -0.04}, "layer 2": {"r²SCAN+rVV10": -0.04, "PBEsol": -0.07, "rev-vdW-DF2": -0.04, "RPBE": 0.04}, "layer 3": {"r²SCAN+rVV10": 0.04, "PBEsol": 0.04, "rev-vdW-DF2": 0.05, "RPBE": 0.08}}, "agreement_on_the_sign": {"layer 1": "too close to tell, as a value is within 0.04 eV of zero", "layer 2": "too close to tell, as a value is within 0.04 eV of zero", "layer 3": "too close to tell, as a value is within 0.04 eV of zero"}, "first_layer's_change_of_the_surface_energy_J_per_m2": {"r²SCAN+rVV10": -0.47, "PBEsol": -0.39, "rev-vdW-DF2": -0.64, "RPBE": -0.08}, "first_layer's_binding_against_free_atoms_eV": {"r²SCAN+rVV10": 2.04, "PBEsol": 1.9, "rev-vdW-DF2": 1.68, "RPBE": 1.37}, "free_atom's_unpaired_electrons": {"r²SCAN+rVV10": 0.0, "PBEsol": 0.0, "rev-vdW-DF2": 0.0, "RPBE": 0.0}, "bulk_metal_cohesive_energy_eV": {"r²SCAN+rVV10": 1.82, "PBEsol": 1.72, "rev-vdW-DF2": 1.37, "RPBE": 1.33}, "in_r²SCAN+rVV10": {"surface_cell_ang": [[2.587, -1.494], [0.0, 2.987]], "bulk_metal": "hcp, with a = 3.177 Å and c = 5.141 Å", "principal_strains_of_the_layers_percent": {"against its own hcp (0001)": [-6.0, -6.0]}, "clean_slab": {"work_function_eV": 5.64}, "with 1 layer": {"neighbours_beneath_from_the_first_layer_up": ["1 O at 2.02 Å, and straight above O at a depth of 2.02 Å"], "top_layer's_other_places_over_this_one_eV": {"1 O at 2.19 Å and 2 O at 2.20 Å, and straight above N at a depth of 3.82 Å": 0.05, "3 O at 2.29 Å, and straight above Ti at a depth of 2.83 Å": 0.24}, "Hirshfeld_moments_from_the_first_layer_up_muB": [0.0], "work_function_eV": 3.67, "atoms_ang": ["O 0.000 0.000 2.000", "Ti 1.725 0.000 2.950", "N 0.862 1.494 4.170", "Ti 0.000 0.000 5.389", "N 1.725 0.000 6.612", "Ti 0.862 1.494 7.844", "N 0.000 0.000 9.062", "Ti 1.725 0.000 10.232", "O 0.862 1.494 11.341", "Mg 0.862 1.494 13.359"]}, "with 2 layers": {"neighbours_beneath_from_the_first_layer_up": ["3 O at 2.15 Å, and straight above N at a depth of 3.76 Å", "3 Mg at 3.16 Å, and straight above Ti at a depth of 5.30 Å"], "Hirshfeld_moments_from_the_first_layer_up_muB": [0.0, 0.0], "work_function_eV": 3.97, "atoms_ang": ["O 0.000 0.000 2.000", "Ti 1.725 0.000 2.950", "N 0.862 1.494 4.170", "Ti 0.000 0.000 5.389", "N 1.725 0.000 6.620", "Ti 0.862 1.493 7.866", "N 0.000 0.000 9.070", "Ti 1.724 0.000 10.180", "O 0.862 1.494 11.553", "Mg 2.586 -1.494 12.833", "Mg 4.309 -4.481 15.483"]}, "with 3 layers": {"neighbours_beneath_from_the_first_layer_up": ["3 O at 2.14 Å, and straight above N at a depth of 3.76 Å", "1 Mg at 3.10 Å and 2 Mg at 3.11 Å, and straight above Ti at a depth of 5.23 Å", "3 Mg at 3.17 Å, and straight above Mg at a depth of 5.24 Å"], "Hirshfeld_moments_from_the_first_layer_up_muB": [0.0, 0.0, 0.0], "work_function_eV": 3.86, "atoms_ang": ["O 0.000 0.000 2.000", "Ti 1.725 0.000 2.950", "N 0.862 1.494 4.170", "Ti 0.000 0.000 5.389", "N 1.725 0.000 6.620", "Ti 0.862 1.494 7.866", "N 0.000 0.000 9.070", "Ti 1.725 0.000 10.179", "O 0.862 1.494 11.557", "Mg 2.587 -1.494 12.827", "Mg 4.312 -4.481 15.409", "Mg 5.173 -5.975 18.070"]}}, "run_times": ["r²SCAN+rVV10 relaxation of a clean slab (9 atoms): 68 s on 16 vCPUs (AMD EPYC).", "r²SCAN+rVV10 relaxation of whole layers, with the search for lower states, in the DFT code, 28 runs (10 to 12 atoms): 95 to 592 s each on 8 vCPUs (AMD EPYC, Intel Xeon).", "r²SCAN+rVV10 relaxation of whole layers from a shifted start, with no symmetry, in the DFT code, 3 runs (10 to 12 atoms): 55 to 60 s each on 8 vCPUs (AMD EPYC).", "PBEsol relaxation of a clean slab (9 atoms): 6 s on 16 vCPUs (AMD EPYC).", "PBEsol relaxation of whole layers, with the search for lower states, in the DFT code, 3 runs (10 to 12 atoms): 36 to 128 s each on 8 vCPUs (AMD EPYC).", "PBEsol relaxation of whole layers from a shifted start, with no symmetry, in the DFT code, 3 runs (10 to 12 atoms): 35 to 50 s each on 8 vCPUs (AMD EPYC).", "rev-vdW-DF2 relaxation of a clean slab (9 atoms): 8 s on 16 vCPUs (AMD EPYC).", "rev-vdW-DF2 relaxation of whole layers, with the search for lower states, in the DFT code, 3 runs (10 to 12 atoms): 57 to 137 s each on 8 vCPUs (AMD EPYC).", "rev-vdW-DF2 relaxation of whole layers from a shifted start, with no symmetry, in the DFT code, 3 runs (10 to 12 atoms): 39 to 48 s each on 8 vCPUs (AMD EPYC).", "RPBE relaxation of a clean slab (9 atoms): 7 s on 16 vCPUs (AMD EPYC).", "RPBE relaxation of whole layers, with the search for lower states, in the DFT code, 3 runs (10 to 12 atoms): 50 to 126 s each on 8 vCPUs (AMD EPYC).", "RPBE relaxation of whole layers from a shifted start, with no symmetry, in the DFT code, 3 runs (10 to 12 atoms): 35 to 41 s each on 8 vCPUs (AMD EPYC).", "r²SCAN+rVV10 single point of a clean slab, with the search for lower states, in the DFT code (9 atoms): 57 s on 16 vCPUs (AMD EPYC).", "r²SCAN+rVV10 states of a free atom in the DFT code (1 atoms): 65 s on 8 vCPUs (AMD EPYC).", "r²SCAN+rVV10 relaxation of a bulk metal in the DFT code (2 atoms): 13 s on 8 vCPUs (AMD EPYC).", "PBEsol single point of a clean slab, with the search for lower states, in the DFT code (9 atoms): 28 s on 16 vCPUs (AMD EPYC).", "PBEsol states of a free atom in the DFT code (1 atoms): 8 s on 8 vCPUs (AMD EPYC).", "PBEsol relaxation of a bulk metal in the DFT code (2 atoms): 9 s on 8 vCPUs (AMD EPYC).", "rev-vdW-DF2 single point of a clean slab, with the search for lower states, in the DFT code (9 atoms): 32 s on 16 vCPUs (AMD EPYC).", "rev-vdW-DF2 states of a free atom in the DFT code (1 atoms): 17 s on 8 vCPUs (AMD EPYC).", "rev-vdW-DF2 relaxation of a bulk metal in the DFT code (2 atoms): 11 s on 8 vCPUs (AMD EPYC).", "RPBE single point of a clean slab, with the search for lower states, in the DFT code (9 atoms): 29 s on 16 vCPUs (AMD EPYC).", "RPBE states of a free atom in the DFT code (1 atoms): 10 s on 8 vCPUs (AMD EPYC).", "RPBE relaxation of a bulk metal in the DFT code (2 atoms): 11 s on 8 vCPUs (AMD EPYC)."]}